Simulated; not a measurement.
{"series": "Adsorption of compounds of C on Ge(100)-(2×1), with one Cl on each dimer atom", "what_changes": "the ligands", "about": "These values are gathered from the members' own records, and the series may have further members that aren't given here. A pair of members is compared in the methods that have both. The methods disagree on it if two put it in opposite orders, each by more than any stated margin, and it's otherwise too close to tell if one is within that margin. Signs are counted likewise. A percentage is null where the mean size is within the margin. Agreement between methods doesn't show that they're right.", "quantities": [{"quantity": "adsorption energy, in eV", "methods_and_checks": ["Plane-wave PAW DFT, with one adsorbate in a periodic slab's cell. A learned potential proposed the poses, r²SCAN+rVV10 relaxed the best, and the other functionals took its lowest structure, which they relaxed again on metals and left as it was elsewhere, so another form may be lower in them. Each value is for the lowest structure found in which the adsorbate stays whole, counted from the clean slab and the free adsorbate, and is negative for binding. A member that reacted in every start, or in effect in its lowest structure, is missing. Reactions weren't searched for and no barrier was calculated, so a member with no remark on a lower product may be only metastable too. Members can also differ in their cell, as each one's coverage shows, and unlike surfaces in their slab's thickness and in how fully they're ended."], "members": [{"member": "CH4", "note": "0.8 per nm²; no bond to the surface; its class is unchecked against measurements", "r²SCAN+rVV10": -0.11, "rev-vdW-DF2": -0.09, "RPBE-D3": -0.11, "HSE06-D3": -0.12, "ωB97M-V": -0.12}, {"member": "CHF3", "note": "0.8 per nm²; no bond to the surface; its class is unchecked against measurements", "r²SCAN+rVV10": -0.2, "rev-vdW-DF2": -0.14, "RPBE-D3": -0.13, "HSE06-D3": -0.15, "ωB97M-V": -0.19}, {"member": "CF4", "note": "0.8 per nm²; no bond to the surface; its class is unchecked against measurements", "r²SCAN+rVV10": -0.15, "rev-vdW-DF2": -0.1, "RPBE-D3": -0.08, "HSE06-D3": -0.1, "ωB97M-V": -0.14}], "agreement": {"margin": 0.05, "all methods": {"on_each_member's_sign": {"agree": 3, "disagree": 0}, "on_each_pair's_order": {"agree": 0, "disagree": 0, "too_close_to_tell": 3}}, "rev-vdW-DF2 against r²SCAN+rVV10": {"on_each_member's_sign": {"agree": 3, "disagree": 0}, "on_each_pair's_order": {"agree": 0, "disagree": 0, "too_close_to_tell": 3}, "mean_difference": 0.0433, "mean_absolute_difference_as_percent_of_the_mean_size": 28.3, "mean_absolute_difference_in_changes_between_members_as_percent_of_their_mean_size": 44.4}, "RPBE-D3 against r²SCAN+rVV10": {"on_each_member's_sign": {"agree": 3, "disagree": 0}, "on_each_pair's_order": {"agree": 0, "disagree": 0, "too_close_to_tell": 3}, "mean_difference": 0.0467, "mean_absolute_difference_as_percent_of_the_mean_size": 30.4, "mean_absolute_difference_in_changes_between_members_as_percent_of_their_mean_size": 77.8}, "HSE06-D3 against r²SCAN+rVV10": {"on_each_member's_sign": {"agree": 3, "disagree": 0}, "on_each_pair's_order": {"agree": 0, "disagree": 0, "too_close_to_tell": 3}, "mean_difference": 0.03, "mean_absolute_difference_as_percent_of_the_mean_size": 23.9, "mean_absolute_difference_in_changes_between_members_as_percent_of_their_mean_size": 66.7}, "ωB97M-V against r²SCAN+rVV10": {"on_each_member's_sign": {"agree": 3, "disagree": 0}, "on_each_pair's_order": {"agree": 1, "disagree": 0, "too_close_to_tell": 2}, "mean_difference": 0.00333, "mean_absolute_difference_as_percent_of_the_mean_size": 6.5, "mean_absolute_difference_in_changes_between_members_as_percent_of_their_mean_size": 22.2}}}]}